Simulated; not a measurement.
{"property": "local vibrational modes of a defect", "host": "diamond", "formula": "C", "defect": "O on a site of C paired with O on a site of C", "symbol": "O_C–O_C", "charge": "+1", "space_group_of_the_host": "Fd-3m", "series": ["Local modes of O on a site of C paired with another defect, in diamond", "Local modes of O_C–O_C in diamond, by charge", "Local modes of O_C–O_C(+1) across hosts"], "method": "Every value is calculated by DFT, and not measured, in the plane-wave PAW program VASP 6.6.1, and is in the meta-GGA r²SCAN unless it's under another method's name. The cell has 216 sites, on the lattice of r²SCAN in our DFT code, with one mean-value k-point, a cutoff of 500 eV and the PAW files C_GW_new and O_GW_new. Its charge has a uniform background, and its forces no correction for that. Each run began with a rough one in PBEsol, from neutral atoms, whose mismatch in charge can set off a BRMIX warning there. The form and spin that it starts from were the lowest at this charge in HSE06, in a search of many sites, shapes and spins in our DFT code, on an earlier build, in which this charge is stable for some Fermi levels. That leaves out states whose carrier spreads into the host's bands. Such a search misses a lower form in about 4% of cases. r²SCAN relaxed that start, and moved each light atom (O#2 and O#1) by ±0.02 Å along three axes. The other force constants began as the perfect supercell's in r²SCAN, with guessed springs for new bonds. Those that a local mode needs were then calculated, by further moves along it, until at least 95% of it lay along calculated moves. That analysis is by our own code. To compare methods, r²SCAN, the screened hybrid HSE06 and the GGAs PBEsol and RPBE were each set to relax the defect in a cell of 96 sites with one k-point, and to move one light atom there along its stiffest axis. All keep that one lattice. Each method's own would change its values. There is no dispersion term, spin–orbit coupling, temperature or zero-point expansion of the lattice.", "lab_check": "For modes of heavier atoms, r²SCAN passed a check against 45 measured lines in semiconductors, with none in an oxide. It found no mode for one. Its harmonic values of the rest were 2.0% off on average and 9% at worst, and its changes between defects in one host were 8% off, with the right sign in 269 of the 270 that were over 3%. HSE06 was about 2% off, and PBEsol and RPBE 3 to 4% too low. Over both H and heavier atoms, 45 isotope shifts were 4.6% off. Most of the measured lines were read in abstracts, reviews and tables, and no mode in a gap of the host's bands was among them.", "known_error": "Most defects' modes in such crystals differ by under 3% between this cell and a smaller one. But among those for which the smaller was given up, as here, they differed by up to 15%, and no cell larger than this one was tried. Harder PAW files at 950 eV changed 115 defects' modes by 0.5% on average and 7% at most. Moving every atom changed three defects' by at most 0.2%. A mode near a band's edge can count as local in one cell and not in another, and one can be missed if it's weakly localised, above all in a gap, or if it lies mostly on a displaced neighbour. Under 1,000 cm⁻¹ HSE06's values, which come from its forces, are now and then rough. ", "definitions": "A local mode here lies outside the perfect crystal's phonon bands (over 1% above their top, or in a gap and 2.5% clear of them), and has at least 30% of its kinetic energy on the light atoms and their neighbours. The defect's other atoms may have modes of their own, which are given apart, and only where they were calculated and lie over 2% above the bands. The point group is that of the atoms within about 3 Å of the defect, to 0.05 Å. Modes that it makes degenerate are given as one, at their mean, since the cell's shape and its k-points can split them, and can lower the point group too. Wavenumbers are harmonic unless they're called anharmonic, and are for each element's commonest isotope. Whether a mode shows in infrared absorption or Raman scattering isn't calculated. A light atom's force constants and own wavenumbers are with every other atom held, along its three principal axes, and aren't lines of a spectrum. Its quartiles are those of the wavenumbers among which its kinetic energy along that axis is shared once all atoms move. Inside the host's bands these are rough, since they rest mostly on the perfect crystal's force constants, and are no sharp lines. A small v is a vacancy.", "notes": ["A smaller cell, of 96 sites, was tried first and given up. A light atom's bond came out 1.0% off the search's."], "structure_in_r²SCAN": {"shape": "One O lies 0.31 Å from a 4-fold site of C, with 3 C at 1.51 to 1.55 Å. One O lies 0.36 Å from a 4-fold site of C, with 2 C at 1.41 Å. Those two atoms are 2.10 Å apart.", "point_group": "Cs", "atoms_Å": {"O#1": "0.000 0.000 0.000", "O#2": "1.447 -1.075 1.078", "C#3": "2.098 -0.184 1.950", "C#4": "2.097 -1.950 0.185", "C#5": "-0.756 -1.050 -0.772", "C#6": "-0.756 0.772 1.051", "C#7": "1.092 0.775 -0.775", "C#8": "0.045 -2.102 2.101"}, "largest_force_left_eV/Å": 0.003}, "electrons_in_r²SCAN": {"net_spin_μB": 1, "moments_in_the_atoms'_spheres_μB": {"O#2": 0.1, "C#8": 0.49}, "least_gap_within_one_spin_at_the_k_point_eV": 1.7, "energies_of_other_net_spins_above_it_unrelaxed_with_96_sites_and_one_k_point_eV": {"3 μB": 3.84}}, "top_of_the_host's_phonon_bands_in_r²SCAN": "1349 cm⁻¹, from the force constants of a perfect cell of 216 sites.", "local_modes": "In r²SCAN none was found about O#2 and O#1, whose motion is shared among the host's own modes, or only weakly localised.", "light_atoms_in_r²SCAN": [{"atom": "O#2", "neighbours_Å": {"C#3": 1.407, "C#4": 1.409}, "angle_between_them_°": 125, "principal_axes": [{"axis": "0.02 0.71 0.71", "force_constant_eV/Å²": 42.2, "own_wavenumber_cm⁻¹": 847, "quartiles_cm⁻¹": [490, 800, 1080]}, {"axis": "0.99 -0.11 0.08", "force_constant_eV/Å²": 34.9, "own_wavenumber_cm⁻¹": 770, "quartiles_cm⁻¹": [500, 710, 950]}, {"axis": "0.13 0.70 -0.70", "force_constant_eV/Å²": 16.7, "own_wavenumber_cm⁻¹": 532, "quartiles_cm⁻¹": [360, 410, 580]}]}, {"atom": "O#1", "neighbours_Å": {"C#5": 1.506, "C#6": 1.508, "C#7": 1.547}, "principal_axes": [{"axis": "0.21 0.68 0.70", "force_constant_eV/Å²": 30.6, "own_wavenumber_cm⁻¹": 722, "quartiles_cm⁻¹": [530, 680, 840]}, {"axis": "0.97 -0.23 -0.07", "force_constant_eV/Å²": 30.0, "own_wavenumber_cm⁻¹": 714, "quartiles_cm⁻¹": [530, 670, 820]}, {"axis": "0.11 0.70 -0.71", "force_constant_eV/Å²": 23.8, "own_wavenumber_cm⁻¹": 636, "quartiles_cm⁻¹": [420, 580, 720]}]}], "own_wavenumber_of_O#2_along_its_stiffest_axis": {"by_method_with_96_sites_and_one_k_point_cm⁻¹": {"r²SCAN": 848, "HSE06": 886, "PBEsol": 829, "RPBE": 826}, "methods'_range_as_%_of_their_mean": 7.1}, "bonds_by_method_with_96_sites_and_one_k_point_Å": {"mean from O#2 to C#3 and C#4": {"r²SCAN": 1.408, "HSE06": 1.401, "PBEsol": 1.415, "RPBE": 1.418}, "mean from O#1 to C#5, C#6 and C#7": {"r²SCAN": 1.52, "HSE06": 1.509, "PBEsol": 1.522, "RPBE": 1.526}}, "host_crystal": {"primitive_cell_Å": ["0.0000 1.7799 -1.7799", "-1.7799 -1.7799 0.0000", "0.0000 1.7799 1.7799"], "supercell_matrices": {"216 sites": [[-3, 0, 3], [-3, 0, -3], [-3, -6, -3]], "96 sites": [[2, 4, 4], [0, 4, 1], [-2, 0, 3]]}}, "run_times": ["r²SCAN relaxation, force constants and local modes, in VASP, in the small cell (96 atoms): 2,175 s on 16 vCPUs (AMD EPYC).", "r²SCAN relaxation, force constants and local modes, in VASP, in the main cell (216 atoms): 3,777 s on 32 vCPUs (AMD EPYC).", "r²SCAN relaxation and displacements, in VASP, in the small cell (96 atoms): 806 s on 16 vCPUs (Intel Xeon).", "HSE06 relaxation and displacements, in VASP, in the small cell (96 atoms): 1,353 s on 32 vCPUs (AMD EPYC).", "PBEsol relaxation and displacements, in VASP, in the small cell (96 atoms): 432 s on 16 vCPUs (Intel Xeon).", "RPBE relaxation and displacements, in VASP, in the small cell (96 atoms): 479 s on 16 vCPUs (Intel Xeon).", "r²SCAN single point at another spin, in VASP, in the small cell (96 atoms): 112 s on 16 vCPUs (Intel Xeon)."]}